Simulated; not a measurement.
{"formula": "Ra2HfSe2S2", "space_group": "I4/mmm", "property": "effective masses", "method": {"name": "r²SCAN+rVV10 without spin–orbit coupling or phonons, as the bare bands' conductivity masses, averaged over each edge's carriers at 300 K", "program": "The DFT code and BoltzTraP2 26.3.1", "known_error": "In our tests against HSE06 with spin–orbit coupling, r²SCAN's mean masses were 8% off for the electrons of 12 semiconductors and 13% off for the holes of nine, which were mostly too light."}, "notes": ["A carrier's mass is the harmonic mean over directions.", "The distance to the next band is the least at one k-point, among the states within 0.1 eV of the edge.", "Spin–orbit coupling on its heavy atoms can change the masses markedly.", "Values are capped at 50 mₑ. A heavier mass is only rough, and the interpolation's noise can make it far too light.", "The remaining notes are on the crystal's structure and ground state.", "Nearly all the compounds of Ra from which the hull is built are copies of like elements' compounds, so a missing competing phase is likelier than usual.", "With spin–orbit coupling a gap in r²SCAN+rVV10 is usually too narrow, so it needn't be nearer the real one than the gap without."], "caution": "The crystal's structure or ground state is in some doubt; see the notes after the results.", "structure": {"cell": {"a": 4.986, "c": 16.723}, "sites": [["Ra", "4e", 0, 0, 0.3606], ["Hf", "2a", 0, 0, 0], ["Se", "4e", 0, 0, 0.1614], ["S", "4c", 0, 0.5, 0]], "relaxed_in": "r²SCAN+rVV10", "starting_structure": "a guess, made by putting other elements into another crystal's structure, with its cell estimated from like compounds, by learned potentials and a fit to DFT's volumes"}, "values": {"electron_mass_mₑ": 0.3, "electron_masses_by_direction_mₑ": {"in the ab plane": 0.2, "along c": "over 50"}, "electron_density_of_states_mass_mₑ": 0.96, "effective_density_of_conduction_states_at_300_K_per_cm3": 2.4e+19, "conduction_bottom_at": "Γ", "distance_to_the_next_conduction_band_eV": 0.82, "hole_mass_mₑ": 0.97, "hole_masses_by_direction_mₑ": {"in the ab plane": 3.0, "along c": 0.42}, "hole_density_of_states_mass_mₑ": 2.7, "effective_density_of_valence_states_at_300_K_per_cm3": 1.1e+20, "valence_top_at": "Γ", "distance_to_the_next_valence_band_eV": 0.05}, "ground_state": {"method": "r²SCAN+rVV10", "program": "dft", "energy_above_hull_meV_per_atom": 0, "magnetic_order": "none"}, "notes_on_the_results": {"notes": ["Electrons, whose edge lies at Γ: 0.20 mₑ in the ab plane and 2300 along c, with a harmonic mean of 0.30. Their density-of-states mass, with all bands and valleys, is 0.96 mₑ. At the edge's own wavevector, the next band lies 0.93 eV higher. Among the states within 0.1 eV of the edge, that vertical distance falls to about 0.82 eV.", "The remaining notes are on the crystal's structure and ground state.", "At its size, the gap in r²SCAN+rVV10 is typically 20 to 40% too narrow, by our tests, and can be under half the real one."]}, "run_times": {"this_property": ["r²SCAN+rVV10 single point with band energies, 2 runs (7 atoms, 75 k-points): 12 s (bands at 1 k-point) and 15 s (bands at 30 k-points) on 4 vCPUs (AMD EPYC).", "r²SCAN+rVV10 single point with band energies, 5 runs (7 atoms, 75 k-points): from 9 s (bands at 251 k-points) to 32 s (bands at 320 k-points) on 16 vCPUs, summing to 1.7 min.", "BoltzTraP2, band interpolation and Boltzmann transport (7 atoms, 4 bands, 682 irreducible k-points): 16 s on 4 vCPUs (AMD EPYC).", "Together these used 30 vCPU-minutes."]}}